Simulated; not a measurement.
{"material": "I-42d ZnCN₂(110) on P-4m2 AlInP₂(100) [zincblende (110)]", "family": "junctions of semiconductors and insulators", "design": {"substrate": "AlInP2", "film": "ZnCN2", "fit": 1}, "method": "One abrupt interface between two stoichiometric slabs in vacuum, at 0 K, with the film strained to the substrate. Indices are on the axes of each space group's standard setting. Each crystal was relaxed beforehand in r²SCAN+rVV10 in VASP. The learned potential PET-MAD ranked its faces and endings, and with D3 chose the arrangement, and but for magnetic metals and some other magnets set the film's thinning and inner displacements and each slab's far face, which DFT holds as they are. r²SCAN+rVV10 in our DFT code (PAW, 480 eV, dipole correction) relaxed up to 6 Å on each side of the interface, and the same atoms of each slab alone, for up to three pairs of endings. The values are those of the pair with the highest work of separation less the cost of its two cuts, which is the potential's less what the bare slabs gain in DFT. Band edges are those of the unstrained bulk crystals in HSE06, plus any spin–orbit shift from r²SCAN in VASP, lined up by the atoms' potentials in each slab's middle, and followed to the interface along any field there.", "check_against_measurements": {"summary": "The valence offsets were compared with published measurements on 103 pairs, whatever face was measured, and the conduction offsets on 40, many of them derived from measured gaps. They were 0.91 and 0.93 eV off (root mean square). Half of the valence offsets were within 0.38 eV, but 19 missed by over 1 eV, and the worst by 3.9 eV. Sorted afterwards, those with a face that is said to be made neutral by a partly filled plane, or with a warning of a field, did no better than predicting no change, and those with a gap of over 6 eV were about 1.2 eV off. The work and the dipole are unchecked. About a fifth of the library was added after this comparison: most of its magnets, ordered alloys and semimetals, every crystal of over 24 atoms, and those with Pr, Nd or a noble gas.", "properties": {"valence offset": {"bar": "missed, with a mean error in a change of 0.92 eV, against a bar of 0.35 and 1.76 for predicting no change", "least_change_taken_as_resolved": "0.95 eV"}, "conduction offset": {"bar": "missed, with a mean error in a change of 0.70 eV, against a bar of 0.35 and 1.42 for predicting no change", "least_change_taken_as_resolved": "0.95 eV"}}}, "known_limit": "Our DFT code often warns that a k-mesh, which is shifted off Γ, lacks the crystal's symmetry. For 107 bulk crystals with that warning, the HSE06 gaps were within 0.1 eV of VASP's. Its effect on the slabs is untested.", "warnings": ["Under this face, AlInP₂'s ordered cell has planes with unlike shares of In and Al, where a random alloy's are alike. So its bare levels and the values belong to this ordering and ending, and needn't be the alloy's.", "AlInP₂ is a small ordered cell, which stands for a crystal whose mixed atoms are usually disordered. Its gap and band edges may differ from a random one's by a few tenths of an eV.", "Nothing tests how far the two crystals would react in time, or whether this interface could be grown. Other faces, endings or oxygen contents can give very different values."], "caution": "Some of these results are doubtful; see the notes after them.", "substrate": {"formula": "AlInP2", "space_group": "P-4m2", "lattice_lengths_A": [4.0, 4.0, 5.688], "face": "(100)", "cells_in_the_ending": 1, "outer_planes_before_relaxing": "AlP, InP at 2.0 Å", "on_the_relaxed_bare_face": "each element's outermost atom lies at a depth of 0.0 Å for P, 0.7 Å for Al and 2.1 Å for In", "hse06_gap_eV": 2.19, "r2scan_rvv10_gap_without_spin_orbit_coupling_eV": 1.84, "spin_orbit_coupling_included": true, "bare_ionisation_energy_eV": 5.95, "bare_electron_affinity_eV": 3.76}, "film": {"formula": "ZnCN2", "space_group": "I-42d", "lattice_lengths_A": [8.693, 8.693, 5.449], "face": "(110)", "cells_in_the_ending": 1, "outer_planes_before_relaxing": "N, ZnC at 0.5 Å, N₂ at 0.8 Å, ZnC at 1.1 Å", "on_the_relaxed_bare_face": "each element's outermost atom lies at a depth of 0.0 Å for N, 0.2 Å for C and 0.7 Å for Zn", "note": "The lattice lengths are the unstrained crystal's, and the bare levels the strained film's.", "hse06_gap_eV": 4.92, "r2scan_rvv10_gap_without_spin_orbit_coupling_eV": 3.79, "spin_orbit_coupling_included": true, "bare_ionisation_energy_eV": 7.33, "bare_electron_affinity_eV": 2.41}, "fit": "2 cells of ZnCN₂(110) on 3 of AlInP₂(100), with [001] along [001], in 68.2 Å² and 156 atoms; the film is strained by +4.4% and −2.4% in the plane and −2.5% along its normal", "values": {"valence_offset_eV": -1.3, "conduction_offset_eV": 1.43, "work_of_separation_J_per_m2": 0.95, "shortest_distance_across_A": 1.85, "interface_dipole_eV": 0.08, "alignment": "straddling (type I), with the lower conduction edge in AlInP₂ and the higher valence edge in AlInP₂"}, "standard_errors": {}, "definitions": {"valence_offset_eV": "The film's valence edge less the substrate's.", "conduction_offset_eV": "The film's conduction edge less the substrate's.", "work_of_separation_J_per_m2": "The energy to part the interface into two relaxed slabs, with the film still strained.", "shortest_distance_across_A": "The shortest distance between an atom of the substrate and one of the film.", "interface_dipole_eV": "How far joining raises the film's levels against the substrate's, from where a common vacuum level puts them."}, "search": ["the learned potential PET-MAD, with D3's dispersion, relaxed 32 placings of 2 pairs of endings, and has a work of separation of 0.86 J/m² for this one", "AlInP₂ ends, before relaxing and in one cell of its face, in AlP, InP at 2.0 Å", "ZnCN₂ ends, before relaxing and in one cell of its face, in N, ZnC at 0.5 Å, N₂ at 0.8 Å, ZnC at 1.1 Å", "AlInP₂'s indices are on its ordered cell's axes, and its (100) is the (110) face of its parent zincblende"], "other_endings": ["in the same DFT with AlInP₂ ending in InP, AlP at 2.0 Å, which ranks 0.46 J/m² behind: valence offset −1.38 eV, conduction offset +1.35 eV, dipole +0.17 eV and work of separation 0.49 J/m², with a bare ionisation energy of 5.78 eV for AlInP₂ and N–In nearest across (its joined cell's furthest atom, of N, moved 0.82 Å)"], "bonding": "shortest distance across 1.85 Å (N–Al, the film's atom first); contacts within 1.17 times their covalent radii and 0.7 Å of both atoms' shortest: N–Al 4.4 per nm² at 1.85–1.98 Å, Zn–P 4.4 per nm² at 2.25–2.44 Å", "structure": {"cell_A": [[0.0, 5.688, 0.0], [-11.999, 0.0, 0.0], [0.0, 0.0, 50.4]], "symbols": "In P Al P In P Al P In P Al P In P Al P In P Al P In P Al P In P Al P In P Al P In P Al P In P Al P In P Al P In P Al P In P Al P In P Al P In P Al P N C Zn N N Zn C N N C Zn N N Zn C N N C Zn N N Zn C N N C Zn N N Zn C N N C Zn N N Zn C N N C Zn N N Zn C N N C Zn N N Zn C N N C Zn N N Zn C N N C Zn N N Zn C N N C Zn N N Zn C N N C Zn N N Zn C N N C Zn N N Zn C N", "substrate_atoms": 60, "positions_from_the_learned_potential_A": [[-8.01, 5.27, 7.83], [-6.0, 3.94, 7.25], [-6.0, 2.82, 9.33], [-8.0, 1.53, 9.38], [-8.0, 5.67, 11.42], [-6.0, 4.11, 11.38], [-6.0, 2.84, 13.39], [-8.0, 1.55, 13.39], [-8.0, 0.0, 15.39], [-6.0, 4.14, 15.39], [-6.0, 2.84, 17.39], [-8.0, 1.55, 17.39], [-8.0, 0.0, 19.39], [-6.0, 4.14, 19.39], [-6.04, 2.81, 21.35], [-8.03, 1.53, 21.41], [-8.03, 0.01, 23.47], [-6.06, 4.17, 23.27], [-6.07, 2.83, 25.18], [-7.94, 1.49, 25.5], [-4.01, 5.27, 7.83], [-2.0, 3.94, 7.25], [-2.0, 2.82, 9.33], [-4.0, 1.53, 9.38], [-4.0, 5.67, 11.42], [-2.0, 4.11, 11.38], [-2.0, 2.84, 13.39], [-4.0, 1.55, 13.39], [-4.0, 0.0, 15.39], [-2.0, 4.14, 15.39], [-2.0, 2.84, 17.39], [-4.0, 1.55, 17.39], [-4.0, 0.0, 19.39], [-2.0, 4.14, 19.39], [-1.97, 2.84, 21.4], [-3.99, 1.57, 21.37], [-4.04, 5.61, 23.28], [-1.98, 4.17, 23.39], [-2.06, 2.82, 25.32], [-4.09, 1.55, 25.15], [-0.01, 5.27, 7.83], [-10.0, 3.94, 7.25], [-10.0, 2.82, 9.33], [-0.0, 1.53, 9.38], [-12.0, 5.67, 11.42], [-10.0, 4.11, 11.38], [-10.0, 2.84, 13.39], [0.0, 1.55, 13.39], [0.0, 0.0, 15.39], [-10.0, 4.14, 15.39], [-10.0, 2.84, 17.39], [0.0, 1.55, 17.39], [0.0, 0.0, 19.39], [-10.0, 4.14, 19.39], [-10.01, 2.85, 21.37], [-0.0, 1.53, 21.42], [-11.98, 0.06, 23.53], [-10.02, 4.16, 23.33], [-9.92, 2.8, 25.26], [-11.99, 1.61, 25.53], [-11.5, 3.75, 43.15], [-11.18, 4.87, 42.95], [-8.93, 0.48, 42.36], [-10.81, 0.37, 42.76], [-7.84, 4.55, 42.5], [-11.81, 2.01, 42.42], [-8.15, 3.4, 42.22], [-8.36, 2.26, 41.84], [-11.51, 2.27, 40.36], [-11.76, 3.41, 40.0], [-8.05, 2.02, 39.84], [-0.08, 4.56, 39.7], [-9.1, 0.3, 39.68], [-11.11, 0.58, 39.43], [-8.76, 4.86, 39.33], [-8.48, 3.73, 38.95], [-11.4, 0.89, 37.45], [-11.05, 2.01, 37.07], [-8.68, 3.43, 36.94], [-10.67, 3.13, 36.73], [-7.67, 1.7, 36.68], [-11.68, 4.85, 36.47], [-8.05, 0.59, 36.34], [-8.41, 5.16, 35.96], [-11.59, 5.12, 34.46], [-11.79, 0.58, 34.08], [-8.1, 4.87, 33.95], [-0.07, 1.73, 33.76], [-9.07, 3.15, 33.66], [-11.1, 3.45, 33.46], [-8.79, 2.0, 33.33], [-8.59, 0.85, 32.96], [-11.41, 3.8, 31.53], [-11.14, 4.95, 31.2], [-8.79, 0.54, 30.91], [-10.8, 0.4, 30.92], [-7.84, 4.46, 30.48], [-11.87, 2.06, 30.7], [-8.02, 3.3, 30.12], [-8.12, 2.12, 29.76], [-11.72, 2.58, 28.76], [-11.93, 3.74, 28.47], [-7.9, 1.28, 27.92], [-0.21, 4.91, 28.25], [-9.52, 0.18, 28.03], [-11.35, 0.95, 27.69], [-9.54, 4.84, 27.36], [-9.61, 3.84, 26.71], [-5.5, 0.9, 43.15], [-5.18, 2.03, 42.95], [-2.93, 3.32, 42.36], [-4.81, 3.21, 42.76], [-1.84, 1.71, 42.5], [-5.82, 4.85, 42.42], [-2.15, 0.56, 42.22], [-2.36, 5.1, 41.84], [-5.51, 5.12, 40.36], [-5.76, 0.57, 40.0], [-2.06, 4.86, 39.84], [-6.08, 1.72, 39.7], [-3.1, 3.14, 39.68], [-5.11, 3.43, 39.43], [-2.76, 2.01, 39.33], [-2.48, 0.89, 38.95], [-5.4, 3.74, 37.45], [-5.05, 4.85, 37.07], [-2.68, 0.59, 36.94], [-4.67, 0.28, 36.73], [-1.67, 4.55, 36.68], [-5.68, 2.01, 36.47], [-2.05, 3.43, 36.34], [-2.41, 2.32, 35.96], [-5.59, 2.27, 34.46], [-5.79, 3.42, 34.08], [-2.1, 2.02, 33.95], [-6.07, 4.57, 33.76], [-3.07, 0.3, 33.66], [-5.1, 0.6, 33.46], [-2.79, 4.84, 33.33], [-2.59, 3.7, 32.96], [-5.41, 0.9, 31.41], [-5.2, 2.04, 31.0], [-2.9, 3.35, 31.05], [-4.89, 3.17, 30.65], [-1.85, 1.65, 30.94], [-5.87, 4.94, 30.39], [-2.21, 0.52, 30.63], [-2.54, 5.1, 30.22], [-5.99, 3.62, 26.9], [-6.03, 4.61, 27.57], [-2.13, 5.21, 28.25], [-6.02, 5.64, 28.29], [-2.49, 3.56, 27.11], [-4.69, 0.94, 27.23], [-2.67, 2.48, 27.69], [-2.92, 1.38, 28.14]], "relaxed_positions_A": [[-8.01, 5.27, 7.83], [-6.0, 3.94, 7.25], [-6.0, 2.82, 9.33], [-8.0, 1.53, 9.38], [-8.0, 5.67, 11.42], [-6.0, 4.11, 11.38], [-6.0, 2.84, 13.39], [-8.0, 1.55, 13.39], [-8.0, 0.0, 15.39], [-6.0, 4.14, 15.39], [-6.0, 2.84, 17.39], [-8.0, 1.55, 17.39], [-8.0, 0.0, 19.39], [-6.0, 4.14, 19.39], [-6.03, 2.81, 21.35], [-8.03, 1.55, 21.4], [-8.04, -0.01, 23.41], [-6.06, 4.15, 23.28], [-6.1, 2.8, 25.19], [-7.97, 1.46, 25.45], [-4.01, 5.27, 7.83], [-2.0, 3.94, 7.25], [-2.0, 2.82, 9.33], [-4.0, 1.53, 9.38], [-4.0, 5.67, 11.42], [-2.0, 4.11, 11.38], [-2.0, 2.84, 13.39], [-4.0, 1.55, 13.39], [-4.0, 0.0, 15.39], [-2.0, 4.14, 15.39], [-2.0, 2.84, 17.39], [-4.0, 1.55, 17.39], [-4.0, 0.0, 19.39], [-2.0, 4.14, 19.39], [-1.98, 2.85, 21.4], [-3.99, 1.57, 21.37], [-4.04, 5.61, 23.28], [-1.98, 4.18, 23.4], [-2.09, 2.84, 25.34], [-4.11, 1.54, 25.18], [-0.01, 5.27, 7.83], [-10.0, 3.94, 7.25], [-10.0, 2.82, 9.33], [-0.0, 1.53, 9.38], [-12.0, 5.67, 11.42], [-10.0, 4.11, 11.38], [-10.0, 2.84, 13.39], [0.0, 1.55, 13.39], [0.0, 0.0, 15.39], [-10.0, 4.14, 15.39], [-10.0, 2.84, 17.39], [0.0, 1.55, 17.39], [0.0, 0.0, 19.39], [-10.0, 4.14, 19.39], [-10.03, 2.86, 21.39], [-0.01, 1.53, 21.43], [-12.0, 0.09, 23.53], [-10.04, 4.18, 23.37], [-9.87, 2.86, 25.31], [-11.98, 1.68, 25.53], [-11.47, 3.73, 43.22], [-11.16, 4.86, 43.02], [-8.9, 0.46, 42.43], [-10.78, 0.35, 42.82], [-7.82, 4.54, 42.57], [-11.79, 1.99, 42.49], [-8.12, 3.39, 42.29], [-8.33, 2.25, 41.91], [-11.48, 2.26, 40.42], [-11.73, 3.4, 40.07], [-8.03, 2.0, 39.91], [-0.05, 4.54, 39.77], [-9.07, 0.28, 39.75], [-11.09, 0.57, 39.49], [-8.73, 4.84, 39.4], [-8.45, 3.72, 39.01], [-11.38, 0.88, 37.52], [-11.02, 1.99, 37.13], [-8.65, 3.41, 37.01], [-10.64, 3.11, 36.8], [-7.64, 1.69, 36.75], [-11.65, 4.84, 36.54], [-8.03, 0.57, 36.41], [-8.38, 5.14, 36.03], [-11.56, 5.1, 34.52], [-11.76, 0.56, 34.15], [-8.07, 4.85, 34.02], [-0.04, 1.71, 33.82], [-9.04, 3.13, 33.73], [-11.07, 3.43, 33.53], [-8.76, 1.98, 33.4], [-8.56, 0.84, 33.03], [-11.37, 3.77, 31.58], [-11.09, 4.92, 31.24], [-8.73, 0.59, 30.94], [-10.74, 0.37, 30.96], [-7.78, 4.52, 30.55], [-11.82, 2.03, 30.73], [-8.05, 3.38, 30.19], [-8.24, 2.22, 29.79], [-11.72, 2.5, 28.79], [-11.95, 3.67, 28.51], [-8.46, 1.87, 27.8], [-0.23, 4.83, 28.27], [-9.55, 0.19, 27.98], [-11.46, 0.87, 27.65], [-9.46, 4.78, 27.46], [-9.43, 3.65, 26.96], [-5.47, 0.89, 43.22], [-5.16, 2.01, 43.02], [-2.9, 3.3, 42.43], [-4.78, 3.2, 42.82], [-1.82, 1.69, 42.57], [-5.79, 4.84, 42.49], [-2.12, 0.54, 42.29], [-2.33, 5.09, 41.91], [-5.48, 5.1, 40.42], [-5.73, 0.55, 40.07], [-2.03, 4.85, 39.91], [-6.05, 1.7, 39.77], [-3.07, 3.13, 39.75], [-5.09, 3.41, 39.49], [-2.73, 2.0, 39.4], [-2.45, 0.87, 39.01], [-5.38, 3.72, 37.52], [-5.03, 4.84, 37.13], [-2.65, 0.57, 37.01], [-4.64, 0.27, 36.8], [-1.64, 4.53, 36.75], [-5.65, 1.99, 36.54], [-2.03, 3.41, 36.41], [-2.38, 2.3, 36.03], [-5.56, 2.26, 34.52], [-5.76, 3.41, 34.15], [-2.07, 2.01, 34.02], [-6.04, 4.55, 33.82], [-3.04, 0.29, 33.73], [-5.07, 0.59, 33.53], [-2.76, 4.83, 33.4], [-2.56, 3.68, 33.03], [-5.41, 0.85, 31.51], [-5.17, 1.99, 31.1], [-2.85, 3.32, 31.1], [-4.84, 3.12, 30.75], [-1.81, 1.63, 30.99], [-5.76, 4.9, 30.44], [-2.18, 0.5, 30.69], [-2.51, 5.08, 30.28], [-6.06, 3.55, 26.88], [-5.81, 4.42, 27.66], [-2.18, 5.18, 28.29], [-5.53, 5.33, 28.46], [-2.53, 3.56, 27.12], [-4.65, 0.86, 27.26], [-2.66, 2.49, 27.73], [-2.87, 1.38, 28.17]], "largest_force_eV_per_A": 0.035}, "notes_on_the_results": {"warnings": ["The joined cell has rearranged, moving an atom of Zn in ZnCN₂ by 2.6 Å, and another search could end elsewhere."]}, "run_times": ["structure search with the learned potential PET-MAD and D3 (156 atoms): 663 s on 16 vCPUs (AMD EPYC).", "r²SCAN+rVV10 potentials and edges of a bulk crystal in our DFT code, 2 runs (4 to 16 atoms): 5 to 10 s each on 16 vCPUs (AMD EPYC).", "HSE06 band edges of a bulk crystal in our DFT code, 2 runs (4 to 16 atoms): 7 to 15 s each on 16 vCPUs (AMD EPYC).", "r²SCAN+rVV10 relaxation of a slab in our DFT code, 5 runs (60 to 156 atoms): 41 to 627 s each on 16 vCPUs (AMD EPYC, Intel Xeon).", "r²SCAN+rVV10 single point of a slab in our DFT code, 5 runs (60 to 156 atoms): 26 to 160 s each on 16 vCPUs (AMD EPYC, Intel Xeon)."]}